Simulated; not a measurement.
{"reaction": "Rh(CH2CHCH2)3 + GeH4 → RhH(CH2CHCH2)2 + GeH3CH2CHCH2", "what": "Exchange of ligands in the gas: CH2CHCH2 on Rh changes places with H on the Ge of GeH4.", "abbreviations": {"CH2CHCH2": "allyl"}, "about": "One reaction of two uncharged molecules in the gas. The first is a precursor for atomic layer or chemical vapour deposition, a fragment of one or the product of its earlier exchanges, and the other a co-reactant, etchant, by-product or radical that it may meet. Such reactions run where doses overlap, and are only analogues of those on a surface. The reaction was listed by rule, so the same pair may react faster in another way, and its molecules may never have been made. Each is taken as a monomer, though some, such as BH3 and many of Al's, dimerise. Formulas show which atoms are joined, and no multiple bonds.", "method": {"program": "PySCF 2.15.1, in Gaussian basis sets with density fitting. Elements beyond Kr have scalar-relativistic core potentials, and lighter ones no relativity.", "search": "The learned potential OrbMol-v2 searched each molecule's shapes, conformers and spins. It sought the path from random guesses with the bonds half made, and by drawing the free molecules together, and followed each saddle down on both sides. Isomers of one complex are taken to interconvert freely.", "structures": "The lowest few forms of each molecule and the lowest path's saddles were relaxed in ωB97X-D3(BJ), in def2-TZVP with def2-SVP on C and H. So were that path's intermediates, and the reactants' complex and the deepest one where the potential binds them by over 34 kJ/mol, in one whole spin. That functional also gave the harmonic vibrations (by finite differences), the dipoles, the Mayer bond orders and the Hirshfeld charges, whose free atoms are spherical, spin-restricted Hartree–Fock ones.", "energies": "Single points on those structures in def2-TZVPD, with no counterpoise correction. ωB97M-V is the main method, and each molecule has the spin that is lowest in it. Open shells are unrestricted, and so is a singlet saddle, pair's complex or molecule with a partly filled d shell, where ωB97X-D3(BJ) finds that lower. Those states were tested for stability only in that functional, from which the others start. The d⁰ molecules of Cr, Ru and Os were tested too, unless a doubt says otherwise, but are taken as open shells only where all four functionals prefer that by 8 kJ/mol or more, since exact exchange favours it. Other singlet molecules are restricted and untested. r²SCAN has no exact exchange, and usually puts barriers too low. Spin–orbit coupling is left out, but for the levels of free O, OH and halogen atoms, which are from separate first-order PBE0 runs in our DFT code.", "thermal_terms": "Ideal gases at 1 bar, of rigid rotors with unscaled harmonic vibrations, each in one conformer. The entropy of modes under about 100 cm⁻¹ is damped by Grimme's formula. All the methods share these terms.", "rates": "Transition-state theory from the free reactants over each saddle, with Eckart's tunnelling. That is in series with their meeting, as hard spheres 5 Å across, and with the products' parting, by detailed balance with such a meeting (or for a single product, with its falling apart at kT/h). They're forward rates, in the limit of high pressure, with any complex in a steady state. An error of 10 kJ/mol changes one eightfold at 300 °C. The shared entropies' error can be tenfold too, and isn't in the spread."}, "known_errors": ["Against measurements on small molecules, ωB97M-V missed three of our five marks. Its reaction enthalpies are off by 7 kJ/mol on average (8%) in 27 cases with no transition metal, which passed, and by 20 (24%) in 14 with one, which missed. Its 16 rates of abstraction are off threefold on average, which passed. Its 12 other rates are off twentyfold, and their changes between like cases by 106%, which missed. The worst are its only two of transition metals: Ti(NMe2)4 with NH3 is ten million times too slow, for no known reason, and Fe(CO)4 with H2, which changes spin, 20,000 times too fast. Its 20 activation energies are off by 7 kJ/mol (42%), which missed. In that order CCSD(T), which lacks that Ti case, is off by 6%, 16%, elevenfold, eightfold and 21%. Four more cases have no calculated rate. Nearly all the rates are of silanes and germanes, and none is of Mo, W, Ru, Rh or Ir, nor of an exchange between centres, a silylation, an addition to an oxo or a transfer of O.", "In 47 random cases with a rate, most of them small, a separate search from other random starts gave one over ten times higher in 1 (2%), by 300,000 times, and over ten times lower in 2.", "DFT refines only the potential's lowest saddle for a stage, unless that fails. "], "molecules": {"Rh(CH2CHCH2)3": {"spin": "singlet", "reacting_bonds": ["Rh–C 2.13 Å, order 0.49; summed over that group's 3 donor atoms, 1.77"], "charges_e": ["Rh +0.39"], "dipole_D": 0.42, "symmetry_number": 1}, "GeH4": {"spin": "singlet", "reacting_bonds": ["Ge–H 1.53 Å, order 0.96"], "charges_e": ["Ge +0.24"], "dipole_D": 0.0, "symmetry_number": 12}, "RhH(CH2CHCH2)2": {"spin": "singlet", "reacting_bonds": ["Rh–H 1.52 Å, order 0.86"], "charges_e": ["Rh +0.29"], "dipole_D": 0.35, "symmetry_number": 1}, "GeH3CH2CHCH2": {"spin": "singlet", "reacting_bonds": ["Ge–C 1.96 Å, order 0.98"], "charges_e": ["Ge +0.28"], "dipole_D": 0.48, "symmetry_number": 1}}, "reaction_enthalpy_at_298_K_kJ_mol": {"ωB97M-V": 36.3, "PW6B95-D3(BJ)": 38.3, "PBE0-D3(BJ)": 34.0, "r²SCAN-D4": 40.8, "range": "6.8 kJ/mol, 18% of their mean size", "signs": "agree"}, "of_which_zero_point_kJ_mol": -2.2, "reaction_entropy_at_298_K_J_mol_K": 61.3, "ωB97M-V_reaction_free_energy_at_1_bar_kJ_mol": {"100 °C": 13.8, "200 °C": 8.1, "300 °C": 2.4, "400 °C": -3.1}, "paths": [{"whole_spin": "singlet", "tries": 216, "path": "The lowest that one search found. A lower one may exist.", "another_search": "Those tries were in two searches, and the other's path is 1.6 powers of ten slower at 300 °C in ωB97M-V.", "stages": [{"saddle_between": "the reactants' complex and the products' complex, by descents on the potential, whose saddle is like this one", "imaginary_mode_cm-1": "137i", "enthalpy_over_the_free_reactants_at_298_K_kJ_mol": {"ωB97M-V": 92.4, "PW6B95-D3(BJ)": 91.6, "PBE0-D3(BJ)": 81.6, "r²SCAN-D4": 83.0, "range": "10.8 kJ/mol, 12% of their mean size", "signs": "agree"}, "of_which_zero_point_kJ_mol": 8.0, "entropy_at_298_K_J_mol_K": -151.8, "parting": ["Rh–C 2.11 Å, order 0.52; summed over that group's 3 donor atoms, 1.42", "Ge–H 2.51 Å, order 0.08"], "forming": ["Rh–H 1.56 Å, order 0.78", "Ge–C 2.17 Å, order 0.68"], "other_bonds_between_the_two": ["Rh–Ge 2.65 Å, order 0.40"], "charge_on_the_first_reactants_atoms_e": 0.06, "structure_Å": "Rh 0.00 0.00 0.00; C -1.18 0.82 1.91; H -1.27 0.44 2.94; H -1.46 1.87 1.87; C -1.88 -0.04 0.94; H -2.68 0.38 0.32; C -1.52 -1.38 0.85; H -2.03 -2.03 0.13; H -1.01 -1.88 1.67; C 0.21 -1.38 -1.56; H 1.19 -1.30 -2.04; H 0.15 -2.37 -1.08; C -0.88 -1.24 -2.56; H -1.91 -1.41 -2.20; C -0.72 -0.91 -3.85; H -1.57 -0.83 -4.53; H 0.28 -0.73 -4.27; C -0.83 1.74 -1.36; H -1.70 2.34 -1.05; H -0.92 1.20 -2.30; C 0.41 2.00 -0.79; H 0.47 2.75 0.01; C 1.52 1.12 -0.99; H 1.66 0.69 -1.99; H 2.45 1.33 -0.46; Ge 0.95 0.80 2.34; H 1.01 -1.02 0.61; H 1.16 -0.46 3.20; H 2.26 1.21 1.65; H 0.69 1.97 3.32"}], "lowest_complexes_found": [{"what": "the products' complex", "enthalpy_over_the_free_reactants_at_298_K_kJ_mol": {"ωB97M-V": -9.1, "PW6B95-D3(BJ)": -1.3, "PBE0-D3(BJ)": -12.0, "r²SCAN-D4": -7.1, "range": "10.7 kJ/mol, of values near zero", "signs": "too near zero to tell"}, "entropy_at_298_K_J_mol_K": -149.4, "parting": ["Rh–C 2.23 Å, order 0.52; summed over that group's 3 donor atoms, 1.03", "Ge–H 2.69 Å, order 0.04"], "forming": ["Rh–H 1.57 Å, order 0.74", "Ge–C 1.96 Å, order 1.00"], "charge_on_the_first_reactants_atoms_e": 0.01}]}], "rates": {"°C": [100, 200, 300, 400], "log10_rate_constant_cm3_per_molecule_and_s": {"ωB97M-V": [-27.3, -24.5, -22.6, -21.3], "PW6B95-D3(BJ)": [-27.2, -24.4, -22.5, -21.2], "PBE0-D3(BJ)": [-25.8, -23.3, -21.6, -20.4], "r²SCAN-D4": [-26.0, -23.5, -21.8, -20.6], "range": [1.5, 1.2, 1.0, 0.9]}, "ωB97M-V_log10_chance_per_collision": [-17.8, -15.0, -13.2, -11.9], "ωB97M-V_limited_at_300_°C_by": "a saddle", "ωB97M-V_tunnelling_factor_at_the_highest_saddle": [1.0, 1.0, 1.0, 1.0]}, "doubts": ["Some of these results are doubtful; see the notes after them."], "notes_on_the_results": {"doubts": ["On the potential the singlet saddle's descent towards the reactants stops in a strained form, about 48 kJ/mol over them. The way between the two wasn't sought, so the barrier may be higher."]}, "run_times": ["search over shapes, conformers and spins, with the learned potential OrbMol-v2 (25 atoms): 241 s on 16 vCPUs (AMD EPYC).", "ωB97X-D3(BJ) relaxations and vibrations, and single points in four functionals, in PySCF, 2 runs (18 to 25 atoms): 746 to 2,402 s each on 8 vCPUs (AMD EPYC).", "search over shapes, conformers and spins, with the learned potential OrbMol-v2, 3 runs (5 to 18 atoms): 10 to 71 s each on 4 vCPUs (AMD EPYC, Intel Xeon).", "ωB97X-D3(BJ) relaxations and vibrations, and single points in four functionals, in PySCF, 2 runs (5 to 12 atoms): 24 to 254 s each on 4 vCPUs (AMD EPYC).", "search for a reaction's path, with the learned potential OrbMol-v2, 2 runs (30 atoms): 2,452 to 3,573 s each on 16 vCPUs (AMD EPYC).", "ωB97X-D3(BJ) saddle search and vibrations, and single points in four functionals, in PySCF, 2 runs (30 atoms): 3,311 to 4,727 s each on 16 vCPUs (AMD EPYC).", "ωB97X-D3(BJ) relaxation of a complex, its vibrations, and single points in four functionals, in PySCF, 2 runs (30 atoms): 4,401 to 5,845 s each on 16 vCPUs (AMD EPYC)."]}